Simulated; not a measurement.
{"series": "Thermal ALD on Ir(100) from Ir(CH2CHCH2)3", "what_changes": "the co-reactant", "about": "These values are gathered from the members' own records, and the series may have further members that aren't given here. A pair of members is compared in the methods that have both. The methods disagree on it if two put it in opposite orders, each by more than any stated margin, and it's otherwise too close to tell if one is within that margin. Signs are counted likewise. A percentage is null where the mean size is within the margin. Agreement between methods doesn't show that they're right.", "quantities": [{"quantity": "the lowest temperature at which the film grows, limited or not, in K", "methods_and_checks": ["Our own mean-field simulations of thermal ALD on one face of the film, every 25 °C from 50 to 650 °C, with rate constants from plane-wave DFT: rev-vdW-DF2's structures and vibrations, and each functional's single points. Doses are 10 Pa of the precursor for 2 s and 100 Pa of each co-reactant for 10 s. optB88-vdW is close kin to rev-vdW-DF2, and RPBE has no dispersion, which can give a molecule a false barrier to landing. The model has only the film's own surface and buries free carbon only where a quantity says so, so it can miss the decomposition that ends a real window. It assumes that by-products never return, so that an uphill cycle can run, that a dose of Si or B limits itself, and that just one layer of a compound film can react in a cycle, and mixes freely. It also assumes that H and a co-reactant's own species don't crowd the precursor's, though in DFT's layers they do. Many windows rest on that, so a note gives rev-vdW-DF2's value with shared crowding where it differs. Each cycle has its own list of steps, whose choice can change a carbon-bearing precursor's growth hundreds of times, and decide whether there is any. A full layer can jam, since a step's products need their whole size in it, which can give a false lack of growth. Growth can be very sensitive to those sizes: making one residue 7% smaller cut one cycle's a hundredfold, and giving fragments that differ only in H their own sizes, in place of one, moved some onsets by over 200 K, in several functionals alike. Growth counts as the film's where it's near its composition, the precursor doesn't go on depositing with its residues, and no one foreign solid stays favoured, with over one atom a nm² of its foreign elements on the face, through all the doses (in unlimited growth, the precursor's) of the last cycle, or of most of the last ones where they swing. One usually is after some dose, so a real film may be impure. Growth doesn't count as self-limited where a longer dose of the precursor, or of a co-reactant with Al or Zn, was found to raise the deposit steeply, to several layers. All four functionals put every checked deposition from a halide, a carbonyl or RuO4 too far uphill, by about half of its enthalpy's mean size, so a lack of growth, or etching, may be false even where they agree. This model missed our pass mark against published processes (70% of each outcome right, and temperatures within 50 K, better than guessing their median and 75% in order). So did an earlier version, whose cases guided its changes. It ran at its own doses, on flat faces, and is fitted to no case, but wasn't built blind to any. Growth counted, self-limited or not, at any temperature that the paper tried, unless one foreign solid stayed favoured. The figures are rev-vdW-DF2's. Its new cases are too few for a pass. Of 6 processes that grew the metal, it grew it in 3, but all of those are just old cases with one more dose. In 6 that grew an oxide or a nitride, it grew no metal, but nothing else either. For 7 precursors, its temperatures of decomposition were a mean 219 K from the published ones (42% of the absolute temperature; +162 K with its sign), or 120 K (23%; +40 K) if their carbon can become graphite, against 85 K for guessing their median. Many of the published ones are only upper bounds, and one is disputed. On the old cases, which are no test of the changes, it grew the metal in 19 of the 24 that did (RPBE in 4, and rev-vdW-DF2 in 2 if every adsorbate crowds every other), and wrongly in 3 of the 11 that didn't. It was off by 78 K (16%; +58 K) in 18 lowest reported temperatures of growth, against 47 K for guessing, and by 267 K (50%; +255 K) in 8 of decomposition, or 126 K (24%; +37 K) with graphite, against 86 K. Temperatures outside 50 to 650 °C count as those ends, and without graphite 9 of the 15 precursors didn't decompose below 650 °C. Most of the processes that grew the metal burn the ligands of Ru, Rh or Ir, and none confirms the model's growth from a chloride, or of a silicide or an aluminide. The model also missed our pass mark on published processes for Co, Cu, Ni, Pt, W and four nitrides, with no silicide or aluminide among them. They were listed beforehand, but the model was then changed after runs on closely related cycles, and a few weren't calculated. In rev-vdW-DF2 it grew the metal in 13 of 15 that did (7 if every adsorbate crowds every other, and 4 in RPBE), though two of those were only a Cu precursor's own decomposition. The count stayed at 13 until more of nitrogen's steps were added, which made it 14, but that came after these results had been seen, so the gain is no test. It grew the metal in just 2 of 12 more that had been set aside as poorer tests. It grew a conducting nitride in 2 of 10 that did, and only from 450 °C. Of 28 that gave an oxide, another nitride or nothing, it wrongly grew the conductor in 11 (4 with that crowding), and nothing in 14. With O₂ or O₃ as the only co-reactant, all 12 processes of Co, Cu, Ni and W really gave oxides, but it gave the metal in 7. It was off by a mean 122 K (23% of the absolute temperature; +89 K with its sign) in 11 lowest reported temperatures of growth, most of all on the nitrides, against 79 K for guessing their median. In 11 temperatures of decomposition, many only bounds and none on Cu or Ni, it was off by 264 K (51%; +264 K), or 135 K (26%; +84 K) with graphite, against 66 K. Those figures count as 650 °C the 2 that didn't grow below that, and the 7 that didn't decompose (1 with graphite)."], "members": [{"member": "CH3OH", "note": "None up to 923 K in rev-vdW-DF2, r²SCAN+rVV10, optB88-vdW and RPBE. The precursor's carbon has no sink in the model's main runs, so any that stays shuts the face, and limits the growth by assumption. A lack of deposition by the precursor alone, or a window's upper end, is therefore no sign that it's stable. In the other limit, if its carbon can also become graphite with no barrier, which may be too easy, the precursor alone first goes on depositing at 150 °C in rev-vdW-DF2. Only bare C atoms and chains become graphite, so any other fragments can jam the face, and delay that by over 100 K."}, {"member": "H2", "note": "None up to 923 K in RPBE. With shared crowding, 598 K. At 350 °C rev-vdW-DF2 favours solid C after Ir(CH2CHCH2)3, by 1.06 eV an atom. The model keeps such atoms on top, for another dose to remove, so a real film may be less pure, or that solid. The precursor's carbon has no sink in the model's main runs, so any that stays shuts the face, and limits the growth by assumption. A lack of deposition by the precursor alone, or a window's upper end, is therefore no sign that it's stable. In the other limit, if its carbon can also become graphite with no barrier, which may be too easy, the precursor alone first goes on depositing at 150 °C in rev-vdW-DF2. Only bare C atoms and chains become graphite, so any other fragments can jam the face, and delay that by over 100 K.", "rev-vdW-DF2": 548.0, "r²SCAN+rVV10": 473.0, "optB88-vdW": 448.0}, {"member": "H2O", "note": "With shared crowding, none. At 300 °C rev-vdW-DF2 favours solid C after Ir(CH2CHCH2)3, by 0.77 eV an atom. The model keeps such atoms on top, for another dose to remove, so a real film may be less pure, or that solid. The precursor's carbon has no sink in the model's main runs, so any that stays shuts the face, and limits the growth by assumption. A lack of deposition by the precursor alone, or a window's upper end, is therefore no sign that it's stable. In the other limit, if its carbon can also become graphite with no barrier, which may be too easy, the precursor alone first goes on depositing at 150 °C in rev-vdW-DF2. Only bare C atoms and chains become graphite, so any other fragments can jam the face, and delay that by over 100 K.", "rev-vdW-DF2": 473.0, "r²SCAN+rVV10": 473.0, "optB88-vdW": 473.0, "RPBE": 698.0}, {"member": "HCOOH", "note": "With shared crowding, 873 K. The cycles already deposit from 523 K in rev-vdW-DF2 (solid C), 573 K in r²SCAN+rVV10 (solid C) and 498 K in optB88-vdW (solid C), and only the favouring of that solid keeps this from counting. How much of it would form wasn't calculated. The precursor's carbon has no sink in the model's main runs, so any that stays shuts the face, and limits the growth by assumption. A lack of deposition by the precursor alone, or a window's upper end, is therefore no sign that it's stable. In the other limit, if its carbon can also become graphite with no barrier, which may be too easy, the precursor alone first goes on depositing at 150 °C in rev-vdW-DF2. Only bare C atoms and chains become graphite, so any other fragments can jam the face, and delay that by over 100 K.", "rev-vdW-DF2": 798.0, "r²SCAN+rVV10": 898.0, "optB88-vdW": 798.0, "RPBE": 723.0}, {"member": "N2H4", "note": "With shared crowding, 673 K. The cycles already deposit from 573 K in optB88-vdW (solid C), and only the favouring of that solid keeps this from counting. How much of it would form wasn't calculated. At 375 °C rev-vdW-DF2 favours solid C after Ir(CH2CHCH2)3, by 1.09 eV an atom. The model keeps such atoms on top, for another dose to remove, so a real film may be less pure, or that solid. The precursor's carbon has no sink in the model's main runs, so any that stays shuts the face, and limits the growth by assumption. A lack of deposition by the precursor alone, or a window's upper end, is therefore no sign that it's stable. In the other limit, if its carbon can also become graphite with no barrier, which may be too easy, the precursor alone first goes on depositing at 150 °C in rev-vdW-DF2. Only bare C atoms and chains become graphite, so any other fragments can jam the face, and delay that by over 100 K. Near or below the simulated amounts of C*, DFT's layers rebuild the face or react, so their saturation is unsure, and a real face may go on reacting.", "rev-vdW-DF2": 598.0, "r²SCAN+rVV10": 648.0, "optB88-vdW": 598.0, "RPBE": 773.0}, {"member": "NH3", "note": "With shared crowding, none. The cycles already deposit from 598 K in optB88-vdW (solid C), and only the favouring of that solid keeps this from counting. How much of it would form wasn't calculated. At 375 °C rev-vdW-DF2 favours solid C after Ir(CH2CHCH2)3, by 1.09 eV an atom. The model keeps such atoms on top, for another dose to remove, so a real film may be less pure, or that solid. The precursor's carbon has no sink in the model's main runs, so any that stays shuts the face, and limits the growth by assumption. A lack of deposition by the precursor alone, or a window's upper end, is therefore no sign that it's stable. In the other limit, if its carbon can also become graphite with no barrier, which may be too easy, the precursor alone first goes on depositing at 150 °C in rev-vdW-DF2. Only bare C atoms and chains become graphite, so any other fragments can jam the face, and delay that by over 100 K. At 300 °C in optB88-vdW the cycles don't settle, but swing, and their mean is given. Such swings need the model's uniform layer, and may not be real.", "rev-vdW-DF2": 623.0, "r²SCAN+rVV10": 673.0, "optB88-vdW": 623.0, "RPBE": 873.0}, {"member": "O2", "note": "None up to 923 K in RPBE. With shared crowding, none. The cycles already deposit from 423 K in r²SCAN+rVV10 (solid IrO2), and only the favouring of that solid keeps this from counting. How much of it would form wasn't calculated. At 250 °C rev-vdW-DF2 favours solid C after Ir(CH2CHCH2)3, by 0.52 eV an atom; and IrO2 after O2, by 0.47 eV an atom. The model keeps such atoms on top, for another dose to remove, so a real film may be less pure, or that solid. The precursor's carbon has no sink in the model's main runs, so any that stays shuts the face, and limits the growth by assumption. A lack of deposition by the precursor alone, or a window's upper end, is therefore no sign that it's stable. In the other limit, if its carbon can also become graphite with no barrier, which may be too easy, the precursor alone first goes on depositing at 150 °C in rev-vdW-DF2. Only bare C atoms and chains become graphite, so any other fragments can jam the face, and delay that by over 100 K. IrO2 or IrO3 leaves as fast as its vapour pressure in the model allows at 325 to 650 °C in rev-vdW-DF2; 500 to 650 °C in r²SCAN+rVV10; 350 to 650 °C in optB88-vdW. That rate is an upper bound, and the pressure can be several powers of ten off, so any etching, onset or end of growth there is unsure. Up to 400 °C the film is etched as IrO3 in only some functionals (375 to 400 °C in rev-vdW-DF2; 400 °C in optB88-vdW; 50 to 400 °C in RPBE), so that may be their error. At 50 °C that gas's vapour pressure is about 1e-21 Pa in rev-vdW-DF2, 1e-30 Pa in r²SCAN+rVV10, 1e-22 Pa in optB88-vdW and 1e2 Pa in RPBE.", "rev-vdW-DF2": 398.0, "r²SCAN+rVV10": 448.0, "optB88-vdW": 398.0}, {"member": "O2 and then H2", "note": "None up to 923 K in RPBE. With shared crowding, 448 K. At 225 °C rev-vdW-DF2 favours solid C after Ir(CH2CHCH2)3, by 1.26 eV an atom; and IrO2 after O2, by 0.49 eV an atom. The model keeps such atoms on top, for another dose to remove, so a real film may be less pure, or that solid. The precursor's carbon has no sink in the model's main runs, so any that stays shuts the face, and limits the growth by assumption. A lack of deposition by the precursor alone, or a window's upper end, is therefore no sign that it's stable. In the other limit, if its carbon can also become graphite with no barrier, which may be too easy, the precursor alone first goes on depositing at 150 °C in rev-vdW-DF2. Only bare C atoms and chains become graphite, so any other fragments can jam the face, and delay that by over 100 K. IrO2 or IrO3 leaves as fast as its vapour pressure in the model allows at 325 to 650 °C in rev-vdW-DF2; 500 to 650 °C in r²SCAN+rVV10; 350 to 650 °C in optB88-vdW. That rate is an upper bound, and the pressure can be several powers of ten off, so any etching, onset or end of growth there is unsure. At 100 °C in rev-vdW-DF2; 100 °C in r²SCAN+rVV10 the cycles don't settle, but swing, and their mean is given. Such swings need the model's uniform layer, and may not be real. Up to 400 °C the film is etched as IrO3 in only some functionals (375 to 400 °C in rev-vdW-DF2; 400 °C in optB88-vdW; 50 to 400 °C in RPBE), so that may be their error. At 50 °C that gas's vapour pressure is about 1e-21 Pa in rev-vdW-DF2, 1e-30 Pa in r²SCAN+rVV10, 1e-22 Pa in optB88-vdW and 1e2 Pa in RPBE.", "rev-vdW-DF2": 373.0, "r²SCAN+rVV10": 373.0, "optB88-vdW": 398.0}, {"member": "O3", "note": "None up to 923 K in RPBE. With shared crowding, none. The cycles already deposit from 423 K in r²SCAN+rVV10 (solid IrO2), and only the favouring of that solid keeps this from counting. How much of it would form wasn't calculated. At 250 °C rev-vdW-DF2 favours solid C after Ir(CH2CHCH2)3, by 0.52 eV an atom; and IrO2 after O3, by 0.47 eV an atom. The model keeps such atoms on top, for another dose to remove, so a real film may be less pure, or that solid. The precursor's carbon has no sink in the model's main runs, so any that stays shuts the face, and limits the growth by assumption. A lack of deposition by the precursor alone, or a window's upper end, is therefore no sign that it's stable. In the other limit, if its carbon can also become graphite with no barrier, which may be too easy, the precursor alone first goes on depositing at 150 °C in rev-vdW-DF2. Only bare C atoms and chains become graphite, so any other fragments can jam the face, and delay that by over 100 K. IrO2 or IrO3 leaves as fast as its vapour pressure in the model allows at 325 to 650 °C in rev-vdW-DF2; 500 to 650 °C in r²SCAN+rVV10; 350 to 650 °C in optB88-vdW. That rate is an upper bound, and the pressure can be several powers of ten off, so any etching, onset or end of growth there is unsure. Up to 400 °C the film is etched as IrO3 in only some functionals (375 to 400 °C in rev-vdW-DF2; 400 °C in optB88-vdW; 50 to 400 °C in RPBE), so that may be their error. At 50 °C that gas's vapour pressure is about 1e-21 Pa in rev-vdW-DF2, 1e-30 Pa in r²SCAN+rVV10, 1e-22 Pa in optB88-vdW and 1e2 Pa in RPBE.", "rev-vdW-DF2": 398.0, "r²SCAN+rVV10": 448.0, "optB88-vdW": 398.0}, {"member": "O3 and then H2", "note": "None up to 923 K in RPBE. With shared crowding, 448 K. At 225 °C rev-vdW-DF2 favours solid C after Ir(CH2CHCH2)3, by 1.26 eV an atom; and IrO2 after O3, by 0.49 eV an atom. The model keeps such atoms on top, for another dose to remove, so a real film may be less pure, or that solid. The precursor's carbon has no sink in the model's main runs, so any that stays shuts the face, and limits the growth by assumption. A lack of deposition by the precursor alone, or a window's upper end, is therefore no sign that it's stable. In the other limit, if its carbon can also become graphite with no barrier, which may be too easy, the precursor alone first goes on depositing at 150 °C in rev-vdW-DF2. Only bare C atoms and chains become graphite, so any other fragments can jam the face, and delay that by over 100 K. IrO2 or IrO3 leaves as fast as its vapour pressure in the model allows at 325 to 650 °C in rev-vdW-DF2; 500 to 650 °C in r²SCAN+rVV10; 350 to 650 °C in optB88-vdW. That rate is an upper bound, and the pressure can be several powers of ten off, so any etching, onset or end of growth there is unsure. At 100 °C in rev-vdW-DF2; 100 °C in r²SCAN+rVV10 the cycles don't settle, but swing, and their mean is given. Such swings need the model's uniform layer, and may not be real. Up to 400 °C the film is etched as IrO3 in only some functionals (375 to 400 °C in rev-vdW-DF2; 400 °C in optB88-vdW; 50 to 400 °C in RPBE), so that may be their error. At 50 °C that gas's vapour pressure is about 1e-21 Pa in rev-vdW-DF2, 1e-30 Pa in r²SCAN+rVV10, 1e-22 Pa in optB88-vdW and 1e2 Pa in RPBE.", "rev-vdW-DF2": 373.0, "r²SCAN+rVV10": 373.0, "optB88-vdW": 398.0}], "agreement": {"margin": 25.0, "all methods but RPBE": {"on_each_member's_sign": {"agree": 9, "disagree": 0}, "on_each_pair's_order": {"agree": 24, "disagree": 0, "too_close_to_tell": 12}}, "all methods": {"on_each_member's_sign": {"agree": 9, "disagree": 0}, "on_each_pair's_order": {"agree": 21, "disagree": 2, "too_close_to_tell": 13}}, "r²SCAN+rVV10 against rev-vdW-DF2": {"on_each_member's_sign": {"agree": 9, "disagree": 0}, "on_each_pair's_order": {"agree": 24, "disagree": 0, "too_close_to_tell": 12}, "mean_difference": 25.0, "mean_absolute_difference_as_percent_of_the_mean_size": 8.2, "mean_absolute_difference_in_changes_between_members_as_percent_of_their_mean_size": 33.3}, "optB88-vdW against rev-vdW-DF2": {"on_each_member's_sign": {"agree": 9, "disagree": 0}, "on_each_pair's_order": {"agree": 28, "disagree": 0, "too_close_to_tell": 8}, "mean_difference": -5.56, "mean_absolute_difference_as_percent_of_the_mean_size": 3.3, "mean_absolute_difference_in_changes_between_members_as_percent_of_their_mean_size": 19.2}, "RPBE against rev-vdW-DF2": {"on_each_member's_sign": {"agree": 4, "disagree": 0}, "on_each_pair's_order": {"agree": 2, "disagree": 2, "too_close_to_tell": 2}, "mean_difference": 144.0, "mean_absolute_difference_as_percent_of_the_mean_size": 29.1, "mean_absolute_difference_in_changes_between_members_as_percent_of_their_mean_size": 102.5}}}, {"quantity": "the width of the film's window of self-limited growth up to 400 °C, in K (25 for each temperature in it)", "methods_and_checks": ["Our own mean-field simulations of thermal ALD on one face of the film, every 25 °C from 50 to 650 °C, with rate constants from plane-wave DFT: rev-vdW-DF2's structures and vibrations, and each functional's single points. Doses are 10 Pa of the precursor for 2 s and 100 Pa of each co-reactant for 10 s. optB88-vdW is close kin to rev-vdW-DF2, and RPBE has no dispersion, which can give a molecule a false barrier to landing. The model has only the film's own surface and buries free carbon only where a quantity says so, so it can miss the decomposition that ends a real window. It assumes that by-products never return, so that an uphill cycle can run, that a dose of Si or B limits itself, and that just one layer of a compound film can react in a cycle, and mixes freely. It also assumes that H and a co-reactant's own species don't crowd the precursor's, though in DFT's layers they do. Many windows rest on that, so a note gives rev-vdW-DF2's value with shared crowding where it differs. Each cycle has its own list of steps, whose choice can change a carbon-bearing precursor's growth hundreds of times, and decide whether there is any. A full layer can jam, since a step's products need their whole size in it, which can give a false lack of growth. Growth can be very sensitive to those sizes: making one residue 7% smaller cut one cycle's a hundredfold, and giving fragments that differ only in H their own sizes, in place of one, moved some onsets by over 200 K, in several functionals alike. Growth counts as the film's where it's near its composition, the precursor doesn't go on depositing with its residues, and no one foreign solid stays favoured, with over one atom a nm² of its foreign elements on the face, through all the doses (in unlimited growth, the precursor's) of the last cycle, or of most of the last ones where they swing. One usually is after some dose, so a real film may be impure. Growth doesn't count as self-limited where a longer dose of the precursor, or of a co-reactant with Al or Zn, was found to raise the deposit steeply, to several layers. All four functionals put every checked deposition from a halide, a carbonyl or RuO4 too far uphill, by about half of its enthalpy's mean size, so a lack of growth, or etching, may be false even where they agree. This model missed our pass mark against published processes (70% of each outcome right, and temperatures within 50 K, better than guessing their median and 75% in order). So did an earlier version, whose cases guided its changes. It ran at its own doses, on flat faces, and is fitted to no case, but wasn't built blind to any. Growth counted, self-limited or not, at any temperature that the paper tried, unless one foreign solid stayed favoured. The figures are rev-vdW-DF2's. Its new cases are too few for a pass. Of 6 processes that grew the metal, it grew it in 3, but all of those are just old cases with one more dose. In 6 that grew an oxide or a nitride, it grew no metal, but nothing else either. For 7 precursors, its temperatures of decomposition were a mean 219 K from the published ones (42% of the absolute temperature; +162 K with its sign), or 120 K (23%; +40 K) if their carbon can become graphite, against 85 K for guessing their median. Many of the published ones are only upper bounds, and one is disputed. On the old cases, which are no test of the changes, it grew the metal in 19 of the 24 that did (RPBE in 4, and rev-vdW-DF2 in 2 if every adsorbate crowds every other), and wrongly in 3 of the 11 that didn't. It was off by 78 K (16%; +58 K) in 18 lowest reported temperatures of growth, against 47 K for guessing, and by 267 K (50%; +255 K) in 8 of decomposition, or 126 K (24%; +37 K) with graphite, against 86 K. Temperatures outside 50 to 650 °C count as those ends, and without graphite 9 of the 15 precursors didn't decompose below 650 °C. Most of the processes that grew the metal burn the ligands of Ru, Rh or Ir, and none confirms the model's growth from a chloride, or of a silicide or an aluminide. The model also missed our pass mark on published processes for Co, Cu, Ni, Pt, W and four nitrides, with no silicide or aluminide among them. They were listed beforehand, but the model was then changed after runs on closely related cycles, and a few weren't calculated. In rev-vdW-DF2 it grew the metal in 13 of 15 that did (7 if every adsorbate crowds every other, and 4 in RPBE), though two of those were only a Cu precursor's own decomposition. The count stayed at 13 until more of nitrogen's steps were added, which made it 14, but that came after these results had been seen, so the gain is no test. It grew the metal in just 2 of 12 more that had been set aside as poorer tests. It grew a conducting nitride in 2 of 10 that did, and only from 450 °C. Of 28 that gave an oxide, another nitride or nothing, it wrongly grew the conductor in 11 (4 with that crowding), and nothing in 14. With O₂ or O₃ as the only co-reactant, all 12 processes of Co, Cu, Ni and W really gave oxides, but it gave the metal in 7. It was off by a mean 122 K (23% of the absolute temperature; +89 K with its sign) in 11 lowest reported temperatures of growth, most of all on the nitrides, against 79 K for guessing their median. In 11 temperatures of decomposition, many only bounds and none on Cu or Ni, it was off by 264 K (51%; +264 K), or 135 K (26%; +84 K) with graphite, against 66 K. Those figures count as 650 °C the 2 that didn't grow below that, and the 7 that didn't decompose (1 with graphite)."], "members": [{"member": "CH3OH", "note": "The precursor's carbon has no sink in the model's main runs, so any that stays shuts the face, and limits the growth by assumption. A lack of deposition by the precursor alone, or a window's upper end, is therefore no sign that it's stable. In the other limit, if its carbon can also become graphite with no barrier, which may be too easy, the precursor alone first goes on depositing at 150 °C in rev-vdW-DF2. Only bare C atoms and chains become graphite, so any other fragments can jam the face, and delay that by over 100 K.", "rev-vdW-DF2": 0.0, "r²SCAN+rVV10": 0.0, "optB88-vdW": 0.0, "RPBE": 0.0}, {"member": "H2", "note": "With shared crowding, 100 K. The precursor's own deposition leaves 0 K of rev-vdW-DF2's window if its carbon can also become graphite with no barrier. At 350 °C rev-vdW-DF2 favours solid C after Ir(CH2CHCH2)3, by 1.06 eV an atom. The model keeps such atoms on top, for another dose to remove, so a real film may be less pure, or that solid. The precursor's carbon has no sink in the model's main runs, so any that stays shuts the face, and limits the growth by assumption. A lack of deposition by the precursor alone, or a window's upper end, is therefore no sign that it's stable. In the other limit, if its carbon can also become graphite with no barrier, which may be too easy, the precursor alone first goes on depositing at 150 °C in rev-vdW-DF2. Only bare C atoms and chains become graphite, so any other fragments can jam the face, and delay that by over 100 K.", "rev-vdW-DF2": 150.0, "r²SCAN+rVV10": 225.0, "optB88-vdW": 250.0, "RPBE": 0.0}, {"member": "H2O", "note": "With shared crowding, 0 K. The precursor's own deposition leaves 0 K of rev-vdW-DF2's window if its carbon can also become graphite with no barrier. At 300 °C rev-vdW-DF2 favours solid C after Ir(CH2CHCH2)3, by 0.77 eV an atom. The model keeps such atoms on top, for another dose to remove, so a real film may be less pure, or that solid. The precursor's carbon has no sink in the model's main runs, so any that stays shuts the face, and limits the growth by assumption. A lack of deposition by the precursor alone, or a window's upper end, is therefore no sign that it's stable. In the other limit, if its carbon can also become graphite with no barrier, which may be too easy, the precursor alone first goes on depositing at 150 °C in rev-vdW-DF2. Only bare C atoms and chains become graphite, so any other fragments can jam the face, and delay that by over 100 K.", "rev-vdW-DF2": 225.0, "r²SCAN+rVV10": 225.0, "optB88-vdW": 225.0, "RPBE": 0.0}, {"member": "HCOOH", "note": "The precursor's carbon has no sink in the model's main runs, so any that stays shuts the face, and limits the growth by assumption. A lack of deposition by the precursor alone, or a window's upper end, is therefore no sign that it's stable. In the other limit, if its carbon can also become graphite with no barrier, which may be too easy, the precursor alone first goes on depositing at 150 °C in rev-vdW-DF2. Only bare C atoms and chains become graphite, so any other fragments can jam the face, and delay that by over 100 K.", "rev-vdW-DF2": 0.0, "r²SCAN+rVV10": 0.0, "optB88-vdW": 0.0, "RPBE": 0.0}, {"member": "N2H4", "note": "With shared crowding, 25 K. The precursor's own deposition leaves 0 K of rev-vdW-DF2's window if its carbon can also become graphite with no barrier. At 375 °C rev-vdW-DF2 favours solid C after Ir(CH2CHCH2)3, by 1.09 eV an atom. The model keeps such atoms on top, for another dose to remove, so a real film may be less pure, or that solid. The precursor's carbon has no sink in the model's main runs, so any that stays shuts the face, and limits the growth by assumption. A lack of deposition by the precursor alone, or a window's upper end, is therefore no sign that it's stable. In the other limit, if its carbon can also become graphite with no barrier, which may be too easy, the precursor alone first goes on depositing at 150 °C in rev-vdW-DF2. Only bare C atoms and chains become graphite, so any other fragments can jam the face, and delay that by over 100 K. Near or below the simulated amounts of C*, DFT's layers rebuild the face or react, so their saturation is unsure, and a real face may go on reacting.", "rev-vdW-DF2": 100.0, "r²SCAN+rVV10": 50.0, "optB88-vdW": 100.0, "RPBE": 0.0}, {"member": "NH3", "note": "With shared crowding, 0 K. The precursor's own deposition leaves 0 K of rev-vdW-DF2's window if its carbon can also become graphite with no barrier. At 375 °C rev-vdW-DF2 favours solid C after Ir(CH2CHCH2)3, by 1.09 eV an atom. The model keeps such atoms on top, for another dose to remove, so a real film may be less pure, or that solid. The precursor's carbon has no sink in the model's main runs, so any that stays shuts the face, and limits the growth by assumption. A lack of deposition by the precursor alone, or a window's upper end, is therefore no sign that it's stable. In the other limit, if its carbon can also become graphite with no barrier, which may be too easy, the precursor alone first goes on depositing at 150 °C in rev-vdW-DF2. Only bare C atoms and chains become graphite, so any other fragments can jam the face, and delay that by over 100 K. At 300 °C in optB88-vdW the cycles don't settle, but swing, and their mean is given. Such swings need the model's uniform layer, and may not be real.", "rev-vdW-DF2": 75.0, "r²SCAN+rVV10": 25.0, "optB88-vdW": 75.0, "RPBE": 0.0}, {"member": "O2", "note": "With shared crowding, 0 K. The precursor's own deposition leaves 50 K of rev-vdW-DF2's window if its carbon can also become graphite with no barrier. At 250 °C rev-vdW-DF2 favours solid C after Ir(CH2CHCH2)3, by 0.52 eV an atom; and IrO2 after O2, by 0.47 eV an atom. The model keeps such atoms on top, for another dose to remove, so a real film may be less pure, or that solid. The precursor's carbon has no sink in the model's main runs, so any that stays shuts the face, and limits the growth by assumption. A lack of deposition by the precursor alone, or a window's upper end, is therefore no sign that it's stable. In the other limit, if its carbon can also become graphite with no barrier, which may be too easy, the precursor alone first goes on depositing at 150 °C in rev-vdW-DF2. Only bare C atoms and chains become graphite, so any other fragments can jam the face, and delay that by over 100 K. IrO2 or IrO3 leaves as fast as its vapour pressure in the model allows at 325 to 650 °C in rev-vdW-DF2; 500 to 650 °C in r²SCAN+rVV10; 350 to 650 °C in optB88-vdW. That rate is an upper bound, and the pressure can be several powers of ten off, so any etching, onset or end of growth there is unsure. Up to 400 °C the film is etched as IrO3 in only some functionals (375 to 400 °C in rev-vdW-DF2; 400 °C in optB88-vdW; 50 to 400 °C in RPBE), so that may be their error. At 50 °C that gas's vapour pressure is about 1e-21 Pa in rev-vdW-DF2, 1e-30 Pa in r²SCAN+rVV10, 1e-22 Pa in optB88-vdW and 1e2 Pa in RPBE.", "rev-vdW-DF2": 250.0, "r²SCAN+rVV10": 250.0, "optB88-vdW": 275.0, "RPBE": 0.0}, {"member": "O2 and then H2", "note": "With shared crowding, 200 K. The precursor's own deposition leaves 75 K of rev-vdW-DF2's window if its carbon can also become graphite with no barrier. At 225 °C rev-vdW-DF2 favours solid C after Ir(CH2CHCH2)3, by 1.26 eV an atom; and IrO2 after O2, by 0.49 eV an atom. The model keeps such atoms on top, for another dose to remove, so a real film may be less pure, or that solid. The precursor's carbon has no sink in the model's main runs, so any that stays shuts the face, and limits the growth by assumption. A lack of deposition by the precursor alone, or a window's upper end, is therefore no sign that it's stable. In the other limit, if its carbon can also become graphite with no barrier, which may be too easy, the precursor alone first goes on depositing at 150 °C in rev-vdW-DF2. Only bare C atoms and chains become graphite, so any other fragments can jam the face, and delay that by over 100 K. IrO2 or IrO3 leaves as fast as its vapour pressure in the model allows at 325 to 650 °C in rev-vdW-DF2; 500 to 650 °C in r²SCAN+rVV10; 350 to 650 °C in optB88-vdW. That rate is an upper bound, and the pressure can be several powers of ten off, so any etching, onset or end of growth there is unsure. At 100 °C in rev-vdW-DF2; 100 °C in r²SCAN+rVV10 the cycles don't settle, but swing, and their mean is given. Such swings need the model's uniform layer, and may not be real. Up to 400 °C the film is etched as IrO3 in only some functionals (375 to 400 °C in rev-vdW-DF2; 400 °C in optB88-vdW; 50 to 400 °C in RPBE), so that may be their error. At 50 °C that gas's vapour pressure is about 1e-21 Pa in rev-vdW-DF2, 1e-30 Pa in r²SCAN+rVV10, 1e-22 Pa in optB88-vdW and 1e2 Pa in RPBE.", "rev-vdW-DF2": 275.0, "r²SCAN+rVV10": 325.0, "optB88-vdW": 275.0, "RPBE": 0.0}, {"member": "O3", "note": "With shared crowding, 0 K. The precursor's own deposition leaves 50 K of rev-vdW-DF2's window if its carbon can also become graphite with no barrier. At 250 °C rev-vdW-DF2 favours solid C after Ir(CH2CHCH2)3, by 0.52 eV an atom; and IrO2 after O3, by 0.47 eV an atom. The model keeps such atoms on top, for another dose to remove, so a real film may be less pure, or that solid. The precursor's carbon has no sink in the model's main runs, so any that stays shuts the face, and limits the growth by assumption. A lack of deposition by the precursor alone, or a window's upper end, is therefore no sign that it's stable. In the other limit, if its carbon can also become graphite with no barrier, which may be too easy, the precursor alone first goes on depositing at 150 °C in rev-vdW-DF2. Only bare C atoms and chains become graphite, so any other fragments can jam the face, and delay that by over 100 K. IrO2 or IrO3 leaves as fast as its vapour pressure in the model allows at 325 to 650 °C in rev-vdW-DF2; 500 to 650 °C in r²SCAN+rVV10; 350 to 650 °C in optB88-vdW. That rate is an upper bound, and the pressure can be several powers of ten off, so any etching, onset or end of growth there is unsure. Up to 400 °C the film is etched as IrO3 in only some functionals (375 to 400 °C in rev-vdW-DF2; 400 °C in optB88-vdW; 50 to 400 °C in RPBE), so that may be their error. At 50 °C that gas's vapour pressure is about 1e-21 Pa in rev-vdW-DF2, 1e-30 Pa in r²SCAN+rVV10, 1e-22 Pa in optB88-vdW and 1e2 Pa in RPBE.", "rev-vdW-DF2": 250.0, "r²SCAN+rVV10": 250.0, "optB88-vdW": 275.0, "RPBE": 0.0}, {"member": "O3 and then H2", "note": "With shared crowding, 200 K. The precursor's own deposition leaves 75 K of rev-vdW-DF2's window if its carbon can also become graphite with no barrier. At 225 °C rev-vdW-DF2 favours solid C after Ir(CH2CHCH2)3, by 1.26 eV an atom; and IrO2 after O3, by 0.49 eV an atom. The model keeps such atoms on top, for another dose to remove, so a real film may be less pure, or that solid. The precursor's carbon has no sink in the model's main runs, so any that stays shuts the face, and limits the growth by assumption. A lack of deposition by the precursor alone, or a window's upper end, is therefore no sign that it's stable. In the other limit, if its carbon can also become graphite with no barrier, which may be too easy, the precursor alone first goes on depositing at 150 °C in rev-vdW-DF2. Only bare C atoms and chains become graphite, so any other fragments can jam the face, and delay that by over 100 K. IrO2 or IrO3 leaves as fast as its vapour pressure in the model allows at 325 to 650 °C in rev-vdW-DF2; 500 to 650 °C in r²SCAN+rVV10; 350 to 650 °C in optB88-vdW. That rate is an upper bound, and the pressure can be several powers of ten off, so any etching, onset or end of growth there is unsure. At 100 °C in rev-vdW-DF2; 100 °C in r²SCAN+rVV10 the cycles don't settle, but swing, and their mean is given. Such swings need the model's uniform layer, and may not be real. Up to 400 °C the film is etched as IrO3 in only some functionals (375 to 400 °C in rev-vdW-DF2; 400 °C in optB88-vdW; 50 to 400 °C in RPBE), so that may be their error. At 50 °C that gas's vapour pressure is about 1e-21 Pa in rev-vdW-DF2, 1e-30 Pa in r²SCAN+rVV10, 1e-22 Pa in optB88-vdW and 1e2 Pa in RPBE.", "rev-vdW-DF2": 275.0, "r²SCAN+rVV10": 325.0, "optB88-vdW": 275.0, "RPBE": 0.0}], "agreement": {"margin": 25.0, "all methods but RPBE": {"on_each_member's_sign": {"agree": 7, "disagree": 0, "too_close_to_tell": 3}, "on_each_pair's_order": {"agree": 28, "disagree": 0, "too_close_to_tell": 17}}, "all methods": {"on_each_member's_sign": {"agree": 0, "disagree": 0, "too_close_to_tell": 10}, "on_each_pair's_order": {"agree": 0, "disagree": 0, "too_close_to_tell": 45}}, "r²SCAN+rVV10 against rev-vdW-DF2": {"on_each_member's_sign": {"agree": 7, "disagree": 0, "too_close_to_tell": 3}, "on_each_pair's_order": {"agree": 30, "disagree": 0, "too_close_to_tell": 15}, "mean_difference": 7.5, "mean_absolute_difference_as_percent_of_the_mean_size": 17.2, "mean_absolute_difference_in_changes_between_members_as_percent_of_their_mean_size": 35.8}, "optB88-vdW against rev-vdW-DF2": {"on_each_member's_sign": {"agree": 8, "disagree": 0, "too_close_to_tell": 2}, "on_each_pair's_order": {"agree": 30, "disagree": 0, "too_close_to_tell": 15}, "mean_difference": 15.0, "mean_absolute_difference_as_percent_of_the_mean_size": 9.4, "mean_absolute_difference_in_changes_between_members_as_percent_of_their_mean_size": 20.7}, "RPBE against rev-vdW-DF2": {"on_each_member's_sign": {"agree": 0, "disagree": 0, "too_close_to_tell": 10}, "on_each_pair's_order": {"agree": 0, "disagree": 0, "too_close_to_tell": 45}, "mean_difference": -160.0, "mean_absolute_difference_as_percent_of_the_mean_size": 100.0, "mean_absolute_difference_in_changes_between_members_as_percent_of_their_mean_size": 100.0}}}]}